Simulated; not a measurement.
{"formula": "Cs2AgInAt6", "space_group": "Fm-3m", "property": "relaxed structure and formation energy", "method": {"name": "r²SCAN+rVV10", "program": "our DFT code", "known_error": "On compounds with a large volume per atom in our tests, it missed measured formation enthalpies by 0.06 eV per atom and volumes by 1.7% on average."}, "notes": ["A learned potential took the relaxation's first steps, and DFT finished it. No distortion of lower symmetry was looked for, except any that an order of spins or orbitals brings, so the crystal may be unstable against one.", "The values with spin–orbit coupling rest on a further run, with no atom moved. All the others leave it out. In our tests on six compounds, our DFT code and VASP differed by 0.01 eV per atom on average in the coupling's effect on the formation energy.", "The hull is built from a list of measured and predicted phases of these elements, in the same method. Most of those were relaxed by a learned potential and then loosely by DFT, which in a few left the potential's cell as it was.", "Our list of phases has no other structure of this formula, so none was compared.", "Nearly all the compounds of At from which the hull is built are copies of like elements' compounds, so a missing competing phase is likelier than usual.", "Spin–orbit coupling, left out unless a result names it, is strong in At. In our r²SCAN tests it raised four astatides' formation energies by 0.2 eV per At atom, lowered KAtF₄'s by as much, and narrowed the astatides' gaps by up to 0.9 eV.", "Astatine has no stable isotope, so this crystal is radioactive."], "caution": "Some of these results are doubtful; see the notes after them.", "values": {"formation_energy_eV_per_atom": -0.842, "energy_above_hull_meV_per_atom": 30, "band_gap_eV": 0.0, "states_at_fermi_level_per_eV_per_atom": null, "unenhanced_sommerfeld_coefficient_mJ_per_K2_per_mol_of_atoms": null, "density_g_per_cm3": 6.55, "volume_Å3_per_atom": 44.34, "magnetic_order": "none", "formation_energy_with_spin_orbit_eV_per_atom": -0.77, "band_gap_with_spin_orbit_eV": 0.0, "states_at_fermi_level_with_spin_orbit_per_eV_per_atom": null, "dimensions_of_bonding": 3, "is_polar": false, "nearest_neighbours_Å": {"Ag–At": 3.02, "In–At": 3.03, "Cs–At": 4.28}, "neighbours": {"Cs": "12 At at 4.28 Å [CsAt₁₂ cuboctahedron]", "Ag": "6 At at 3.02 Å [AgAt₆ octahedron]", "In": "6 At at 3.03 Å [InAt₆ octahedron]", "At": "1 Ag at 3.02 Å, 1 In at 3.03 Å (Ag–At–In 180°) and 4 Cs at 4.28 Å"}, "lowest_mixture_of_other_formulas": [{"formula": "CsInAt4", "space_group": "P2_1/c", "share_of_atoms": 0.6, "formation_energy_eV_per_atom": -0.864, "structure_is_by_analogy": true}, {"formula": "AgAt", "space_group": "P6_3mc", "share_of_atoms": 0.2, "formation_energy_eV_per_atom": -0.152, "structure_is_by_analogy": true}, {"formula": "CsAt", "space_group": "Pm-3m", "share_of_atoms": 0.2, "formation_energy_eV_per_atom": -1.614, "structure_is_by_analogy": true}], "energy_above_that_mixture_meV_per_atom": 30}, "structure": {"cell": {"a": 12.105}, "sites": [["Cs", "8c", 0.25, 0.25, 0.25], ["Ag", "4a", 0, 0, 0], ["In", "4b", 0.5, 0.5, 0.5], ["At", "24e", 0.2498, 0, 0]], "relaxed_in": "r²SCAN+rVV10", "before_relaxation": {"source": "a guess, made by putting other elements into another crystal's structure, with its cell estimated from like compounds, by learned potentials and a fit to DFT's volumes", "space_group": "Fm-3m", "cell": {"a": 12.191}, "sites": [["Cs", "8c", 0.25, 0.25, 0.25], ["Ag", "4a", 0, 0, 0], ["In", "4b", 0.5, 0.5, 0.5], ["At", "24e", 0.2512, 0, 0]]}}, "notes_on_the_results": {"notes": ["The formation energy is relative to bcc Cs, fcc Ag, fcc In and solid At₂ (a calculated form, as the solid has never been made).", "The relaxed crystal is itself among the listed phases, one built by analogy with a form of Cs₂AgInI₆.", "No moments survive from a start with parallel spins.", "It has no gap, as the valence and conduction bands overlap, by at least 0.13 eV.", "With spin–orbit coupling it has no gap, as the valence and conduction bands overlap by at least 0.15 eV. Without it there is none, as they overlap by at least 0.13 eV. The two overlaps come from different k-points, so a change in them needn't all be the coupling's.", "Its bands, in r²SCAN+rVV10, touch or overlap only slightly, and that functional can close a real gap.", "No value is given for the states at the Fermi level or the Sommerfeld coefficient, since the states vary too steeply with energy there for an average to describe them."]}, "run_times": {"relaxation_and_ground_state": ["The learned potential PET-MAD, first guess at the structure, which DFT may not use (10 atoms): 13 s on 4 vCPUs (AMD EPYC).", "Our DFT code, r²SCAN+rVV10 single point, 3 runs (10 atoms): from 19 s (4×4×4 k-mesh, light settings) to 51 s (3×3×3 k-mesh, spin-polarised) on 4 vCPUs (Intel Xeon), summing to 1.8 min.", "Our DFT code, r²SCAN+rVV10 relaxation, 2 runs (10 atoms): 24 s (6×6×6 k-mesh, 2 steps) and 87 s (5×5×5 k-mesh, 13 steps) on 16 vCPUs (Intel Xeon).", "Our DFT code, r²SCAN+rVV10 single point with band energies, 2 runs (10 atoms, 5×5×5 k-mesh): 12 s (bands at 73 k-points) and 14 s (bands at 29 k-points) on 16 vCPUs.", "Our DFT code, r²SCAN+rVV10 single point with band energies, 2 runs (10 atoms, 5×5×5 k-mesh): 38 s (bands at 15 k-points) and 39 s (bands at 13 k-points) on 4 vCPUs (Intel Xeon).", "Our DFT code, r²SCAN+rVV10 single point with density of states (10 atoms, 4×4×4 k-mesh, 8×8×8 k-mesh for the density of states): 13 s on 16 vCPUs (Intel Xeon).", "Our DFT code, r²SCAN+rVV10+SOC single point with density of states (10 atoms, 4×4×4 k-mesh, 8×8×8 k-mesh for the density of states): 2.4 min on 16 vCPUs (Intel Xeon).", "Our DFT code, r²SCAN+rVV10+SOC single point with band energies (10 atoms, 4×4×4 k-mesh, bands at 8 k-points): 2.2 min on 16 vCPUs (Intel Xeon).", "Together these used 2.1 vCPU-hours."]}}